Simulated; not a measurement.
{"series": "Adsorption of the compounds MCl4 on a free sheet of graphene", "what_changes": "the central atom M", "about": "These values are gathered from the members' own records, and the series may have further members that aren't given here. A pair of members is compared in the methods that have both. The methods disagree on it if two put it in opposite orders, each by more than any stated margin, and it's otherwise too close to tell if one is within that margin. Signs are counted likewise. A percentage is null where the mean size is within the margin. Agreement between methods doesn't show that they're right.", "quantities": [{"quantity": "adsorption energy, in eV", "methods_and_checks": ["Plane-wave PAW DFT, with one adsorbate in a periodic slab's cell. A learned potential proposed the poses, r²SCAN+rVV10 relaxed the best, and the other functionals took its lowest structure, which they relaxed again on metals and left as it was elsewhere, so another form may be lower in them. Each value is for the lowest structure found in which the adsorbate stays whole, counted from the clean slab and the free adsorbate, and is negative for binding. A member that reacted in every start, or in effect in its lowest structure, is missing. Reactions weren't searched for and no barrier was calculated, so a member with no remark on a lower product may be only metastable too. Members can also differ in their cell, as each one's coverage shows, and unlike surfaces in their slab's thickness and in how fully they're ended."], "members": [{"member": "SiCl4", "note": "0.8 per nm²; no bond to the surface; its class is unchecked against measurements", "r²SCAN+rVV10": -0.38, "rev-vdW-DF2": -0.37, "RPBE-D3": -0.36}, {"member": "TiCl4", "note": "0.8 per nm²; no bond to the surface; its class is unchecked against measurements", "r²SCAN+rVV10": -0.4, "rev-vdW-DF2": -0.39, "RPBE-D3": -0.41}, {"member": "ZrCl4", "note": "0.8 per nm²; no bond to the surface; its class is unchecked against measurements", "r²SCAN+rVV10": -0.43, "rev-vdW-DF2": -0.4, "RPBE-D3": -0.42}, {"member": "HfCl4", "note": "0.8 per nm²; no bond to the surface; its class is unchecked against measurements", "r²SCAN+rVV10": -0.43, "rev-vdW-DF2": -0.4, "RPBE-D3": -0.42}], "agreement": {"margin": 0.05, "all methods": {"on_each_member's_sign": {"agree": 4, "disagree": 0}, "on_each_pair's_order": {"agree": 0, "disagree": 0, "too_close_to_tell": 6}}, "rev-vdW-DF2 against r²SCAN+rVV10": {"on_each_member's_sign": {"agree": 4, "disagree": 0}, "on_each_pair's_order": {"agree": 0, "disagree": 0, "too_close_to_tell": 6}, "mean_difference": 0.02, "mean_absolute_difference_as_percent_of_the_mean_size": 4.9, "mean_absolute_difference_in_changes_between_members_as_percent_of_their_mean_size": null}, "RPBE-D3 against r²SCAN+rVV10": {"on_each_member's_sign": {"agree": 4, "disagree": 0}, "on_each_pair's_order": {"agree": 0, "disagree": 0, "too_close_to_tell": 6}, "mean_difference": 0.0075, "mean_absolute_difference_as_percent_of_the_mean_size": 3.0, "mean_absolute_difference_in_changes_between_members_as_percent_of_their_mean_size": null}}}]}